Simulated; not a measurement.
{"material": "amorphous Ta₄₀Si₃₅Al₁₉Sr₆ oxide", "family": "silicate, aluminate and oxynitride glasses", "design": {"Al": 19, "Mg": 0, "Sr": 6, "La": 0, "Y": 0, "Sc": 0, "Ta": 40, "Ti": 0, "nitrogen": 0}, "nominal_atomic_percent": {"Ta": 13.14, "Si": 11.49, "Al": 6.24, "Sr": 1.97, "O": 67.16}, "method": "One small cell of this glass, which a learned potential quenched from the melt. r²SCAN in the DFT code relaxed the atoms without spin, in a cell whose volume the potential had set, and HSE06 was run on the result. A gap lies between a cell's highest filled and lowest empty levels at Γ, so tail and defect states count. The formation energy is from the elements' crystals and O₂ and N₂ molecules, with no correction. The quench is many orders of magnitude faster than any real melt's, and the glass has no hydrogen or pores, so a deposited film may be denser or lighter. This composition may crystallise or unmix when it is really melted.", "check_against_measurements": "None of these values has been checked against measurements.", "atoms_in_the_cell": {"Al": 5, "O": 54, "Si": 9, "Sr": 1, "Ta": 11}, "shows_crystalline_order": false, "formation_energy_ev_per_atom": -2.985, "r2scan_gap_ev": 3.521, "hse06_gap_ev": 4.647, "relaxation": {"converged": true, "steps": 9, "energy_change_ev": -0.258, "largest_force_left_ev_per_angstrom": 0.042}, "structure_from_the_learned_potential": {"cubic_cell_side_angstrom": 10.657, "positions_angstrom": {"Al": [[9.053, 1.682, 1.221], [9.802, 8.56, 7.268], [6.935, 3.457, 6.401], [6.49, 6.457, 0.505], [4.788, 7.518, 4.632]], "O": [[8.372, 3.803, 5.421], [4.808, 8.459, 3.196], [3.911, 8.942, 8.664], [0.998, 4.457, 6.762], [9.548, 9.465, 8.691], [2.779, 7.563, 0.092], [6.774, 1.815, 7.243], [6.416, 7.403, 5.221], [6.319, 1.267, 4.807], [5.676, 5.121, 1.3], [2.577, 9.466, 2.432], [5.393, 7.407, 10.166], [7.36, 7.254, 1.8], [8.454, 9.225, 0.402], [7.188, 1.57, 1.033], [1.5, 1.842, 6.746], [8.37, 2.263, 2.977], [7.034, 10.474, 9.205], [8.968, 1.019, 10.153], [0.384, 3.728, 3.384], [0.304, 7.261, 7.055], [8.317, 7.753, 6.825], [10.155, 3.078, 0.939], [7.243, 9.897, 6.02], [2.353, 9.976, 6.677], [10.313, 9.73, 6.114], [9.549, 4.805, 8.521], [10.047, 1.569, 5.307], [7.705, 3.28, 9.604], [2.569, 3.637, 10.565], [9.939, 0.351, 2.038], [3.199, 3.438, 7.843], [4.2, 5.906, 4.237], [4.734, 0.391, 2.628], [7.539, 5.94, 9.86], [2.885, 3.43, 5.177], [4.875, 10.638, 6.821], [1.307, 0.303, 3.947], [8.616, 8.431, 4.188], [4.448, 9.517, 0.631], [2.222, 5.628, 8.826], [1.06, 5.624, 1.272], [4.153, 8.108, 6.194], [1.751, 1.755, 1.541], [7.034, 4.718, 7.604], [4.599, 4.696, 9.705], [0.087, 6.945, 9.722], [10.263, 7.926, 2.008], [0.967, 9.511, 0.45], [5.131, 2.223, 10.451], [7.34, 10.209, 2.722], [5.614, 3.781, 5.321], [5.352, 2.949, 2.663], [3.144, 3.964, 2.316]], "Si": [[4.169, 9.561, 2.247], [4.094, 8.358, 10.205], [3.131, 4.348, 9.174], [3.799, 9.415, 7.08], [7.984, 4.725, 8.93], [7.653, 8.387, 5.482], [6.309, 0.534, 6.28], [8.592, 10.117, 9.747], [2.128, 3.304, 6.616]], "Sr": [[6.044, 6.949, 7.799]], "Ta": [[4.525, 3.746, 0.872], [9.534, 2.954, 4.282], [1.133, 3.741, 1.554], [0.899, 7.54, 0.592], [0.461, 5.795, 8.101], [4.284, 4.08, 4.084], [6.425, 1.187, 2.907], [0.949, 0.292, 5.757], [6.826, 1.65, 9.792], [8.454, 8.64, 2.245], [1.155, 0.068, 1.971]]}}, "structure_relaxed_by_dft": {"cubic_cell_side_angstrom": 10.657, "positions_angstrom": {"Al": [[9.082, 1.628, 1.263], [9.833, 8.577, 7.3], [6.955, 3.475, 6.402], [6.481, 6.489, 0.527], [4.841, 7.537, 4.598]], "O": [[8.407, 3.799, 5.454], [4.84, 8.444, 3.137], [3.934, 8.924, 8.628], [1.008, 4.464, 6.761], [9.546, 9.473, 8.72], [2.795, 7.549, 0.04], [6.775, 1.843, 7.232], [6.459, 7.43, 5.219], [6.25, 1.273, 4.809], [5.599, 5.174, 1.319], [2.555, 9.374, 2.405], [5.409, 7.432, 10.148], [7.385, 7.263, 1.826], [8.358, 9.25, 0.398], [7.217, 1.567, 1.076], [1.503, 1.845, 6.718], [8.399, 2.224, 3.003], [7.025, 10.525, 9.193], [8.946, 1.032, 10.163], [0.399, 3.728, 3.404], [0.363, 7.287, 7.091], [8.356, 7.789, 6.809], [10.167, 3.046, 0.972], [7.244, 9.925, 6.022], [2.37, 9.959, 6.617], [10.31, 9.74, 6.127], [9.524, 4.856, 8.512], [10.065, 1.547, 5.263], [7.692, 3.3, 9.603], [2.569, 3.597, 10.597], [9.897, 0.214, 2.035], [3.188, 3.435, 7.855], [4.234, 5.917, 4.215], [4.689, 0.374, 2.619], [7.527, 5.953, 9.876], [2.91, 3.453, 5.183], [4.881, 10.651, 6.831], [1.304, 0.205, 3.943], [8.626, 8.489, 4.161], [4.432, 9.527, 0.603], [2.174, 5.58, 8.873], [1.028, 5.579, 1.242], [4.192, 8.124, 6.159], [1.703, 1.671, 1.553], [7.022, 4.746, 7.612], [4.574, 4.678, 9.743], [0.078, 6.984, 9.709], [10.267, 7.913, 1.964], [0.962, 9.477, 0.407], [5.155, 2.211, 10.497], [7.276, 10.207, 2.744], [5.621, 3.845, 5.35], [5.355, 2.973, 2.675], [3.138, 3.983, 2.337]], "Si": [[4.139, 9.533, 2.215], [4.098, 8.371, 10.175], [3.109, 4.314, 9.208], [3.813, 9.418, 7.052], [7.965, 4.747, 8.935], [7.692, 8.431, 5.467], [6.304, 0.555, 6.286], [8.569, 10.138, 9.748], [2.136, 3.301, 6.615]], "Sr": [[6.085, 7.016, 7.776]], "Ta": [[4.495, 3.763, 0.901], [9.537, 2.947, 4.289], [1.121, 3.74, 1.593], [0.928, 7.53, 0.562], [0.457, 5.784, 8.084], [4.305, 4.1, 4.096], [6.373, 1.143, 2.918], [0.955, 0.281, 5.731], [6.843, 1.664, 9.855], [8.51, 8.656, 2.226], [1.133, 10.647, 1.956]]}}, "run_times": ["a learned potential's quench at 7 K/ps in LAMMPS, 4 melts to a run, 4 runs (402 atoms): 2,476 to 3,783 s each on 4 vCPUs (AMD EPYC).", "a learned potential's quench of 6 small cells in LAMMPS (82 atoms): 303 s on 4 vCPUs (AMD EPYC).", "r²SCAN relaxation, 6 runs (79 to 82 atoms): 48 to 111 s each on 16 vCPUs (Intel Xeon).", "r²SCAN single point, 6 runs (79 to 82 atoms): 7 to 14 s each on 16 vCPUs (Intel Xeon).", "HSE06 single point, 6 runs (79 to 82 atoms): 22 to 62 s each on 16 vCPUs (Intel Xeon)."]}